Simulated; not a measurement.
{"material": "Fm-3m LaBi(100) on Fm-3m NaF(100)", "family": "metals on semiconductors and insulators", "design": {"substrate": "NaF", "film": "LaBi", "fit": 1}, "method": "One abrupt interface between two stoichiometric slabs in vacuum, at 0 K, with the film strained to the substrate. Indices are on the axes of each space group's standard setting. Each crystal was relaxed beforehand in r²SCAN+rVV10 in VASP. The learned potential PET-MAD ranked its faces and endings, and with D3 chose the arrangement, and but for magnetic metals and some other magnets set the film's thinning and inner displacements and each slab's far face, which DFT holds as they are. r²SCAN+rVV10 in our DFT code (PAW, 480 eV, dipole correction) relaxed up to 6 Å on each side of the interface, and the same atoms of each slab alone, for up to three pairs of endings. The values are those of the pair with the highest work of separation less the cost of its two cuts, which is the potential's less what the bare slabs gain in DFT. Band edges are those of the unstrained bulk crystals in HSE06, plus any spin–orbit shift from r²SCAN in VASP, lined up by the atoms' potentials in each slab's middle, and followed to the interface along any field there.", "check_against_measurements": {"summary": "The barriers were compared with published measurements on 249 pairs, whatever face was measured and with a pair's two barriers related by its measured gap, and were 0.45 eV off for electrons and 0.53 for holes (root mean square), with the largest misses on wide gaps. Their differences between two substrates under one metal beat predicting none, though for electrons only narrowly without the gaps of over 5 eV, but those between two metals on one substrate didn't: they were 0.44 eV off against 0.38, though 70% of those measured at 0.2 eV or more had the right sign. The works were compared with those of 62 pairs, mostly from liquid drops on ceramics or glass and then raised by 28% (the median by which the solid metals' calculated surface energies exceed their liquids' measured surface tensions), and were 0.76 J/m² too high on average, most of all on nitrides, SiC and diamond, and their differences were worse than predicting none (1.04 against 0.54 J/m²). The dipole is unchecked. Where two metals' barriers were calculated to differ by 0.65 eV or more, the measured difference was typically a third of that, so a ranking of metals is the calculation's, and may not hold in real contacts. The 25 electron barriers that were calculated at 0.6 eV or less, with 1.5 eV or more for holes, were 0.5 eV too low on average. About a fifth of the library was added after this comparison: most of its magnets, ordered alloys and semimetals, every crystal of over 24 atoms, and those with Pr, Nd or a noble gas. Eleven electron barriers with those metals, seven of them Cr's, were then 0.77 eV off, or 0.43 without Cr on BN, which was 2.2 eV too low. Three more were stopped unfinished.", "properties": {"electron barrier": {"bar": "missed, with an error in a change of substrate of 0.63 eV, against a bar of 0.40 and 1.31 for predicting no change", "least_change_taken_as_resolved": "0.65 eV"}, "hole barrier": {"bar": "missed, with an error in a change of substrate of 0.80 eV, against a bar of 0.40 and 1.71 for predicting no change", "least_change_taken_as_resolved": "0.8 eV"}}, "failed": {"a barrier's change between two metals on one substrate": "an error of 0.44 eV, against a bar of 0.40 and 0.38 for predicting no change", "work of separation": "an error in a change of 1.04 J/m², against a bar of 0.45 and 0.54 for predicting no change"}}, "known_limit": "Against measurements of liquid metals on crystals with a gap, this method's works of separation did worse than predicting no change. They are those of ideal, clean faces, and can be many times the measured ones, above all on diamond, SiC and nitrides. Our DFT code often warns that a k-mesh, which is shifted off Γ, lacks the crystal's symmetry. For 107 bulk crystals with that warning, the HSE06 gaps were within 0.1 eV of VASP's. Its effect on the slabs is untested.", "warnings": ["Nothing tests how far the two crystals would react in time, or whether this interface could be grown. Other faces, endings or oxygen contents can give very different values."], "caution": "Some of these results are doubtful; see the notes after them.", "substrate": {"formula": "NaF", "space_group": "Fm-3m", "lattice_lengths_A": [4.546, 4.546, 4.546], "face": "(100)", "cells_in_the_ending": 1, "outer_planes_before_relaxing": "NaF, NaF at 2.3 Å", "on_the_relaxed_bare_face": "each element's outermost atom lies at a depth of 0.0 Å for F and 0.0 Å for Na", "hse06_gap_eV": 8.84, "r2scan_rvv10_gap_without_spin_orbit_coupling_eV": 7.39, "spin_orbit_coupling_included": false, "bare_ionisation_energy_eV": 8.34, "bare_electron_affinity_eV": -0.5}, "film": {"formula": "LaBi", "space_group": "Fm-3m", "lattice_lengths_A": [6.63, 6.63, 6.63], "face": "(100)", "cells_in_the_ending": 1, "outer_planes_before_relaxing": "LaBi, LaBi at 3.3 Å", "on_the_relaxed_bare_face": "each element's outermost atom lies at a depth of 0.0 Å for Bi and 0.2 Å for La", "note": "The lattice lengths are the unstrained crystal's, and the bare levels the strained film's.", "bare_work_function_eV": 3.76}, "fit": "1 cell of LaBi(100) on 2 of NaF(100), with [01-1] along [001], in 20.7 Å² and 40 atoms; the film is strained by −3.0% and −3.0% in the plane and +0.4% along its normal", "values": {"electron_barrier_eV": 2.32, "hole_barrier_eV": 6.51, "work_of_separation_J_per_m2": 0.54, "shortest_distance_across_A": 2.63, "interface_dipole_eV": 1.93}, "standard_errors": {}, "definitions": {"electron_barrier_eV": "The substrate's conduction edge less the Fermi level.", "hole_barrier_eV": "The Fermi level less the substrate's valence edge.", "work_of_separation_J_per_m2": "The energy to part the interface into two relaxed slabs, with the film still strained.", "shortest_distance_across_A": "The shortest distance between an atom of the substrate and one of the film.", "interface_dipole_eV": "How far joining raises the film's levels against the substrate's, from where a common vacuum level puts them."}, "search": ["the learned potential PET-MAD, with D3's dispersion, relaxed 32 placings, and has a work of separation of 0.84 J/m² for this one", "NaF ends, before relaxing and in one cell of its face, in NaF, NaF at 2.3 Å", "LaBi ends, before relaxing and in one cell of its face, in LaBi, LaBi at 3.3 Å"], "other_endings": [], "bonding": "shortest distance across 2.63 Å (La–F, the film's atom first); contacts within 1.17 times their covalent radii and 0.7 Å of both atoms' shortest: La–F 4.8 per nm² at 2.63 Å", "structure": {"cell_A": [[3.214, 3.214, 0.0], [-3.214, 3.214, 0.0], [0.0, 0.0, 43.2]], "symbols": "Na F Na F Na F Na F Na F Na F Na F Na F Na F Na F Na F Na F Na F Na F Na F Na F La Bi La Bi La Bi La Bi", "substrate_atoms": 32, "positions_from_the_learned_potential_A": [[-1.61, 4.82, 7.04], [-3.21, 3.21, 7.01], [-3.21, 3.22, 9.32], [-1.6, 4.83, 9.32], [1.61, 1.61, 11.61], [-0.0, 3.21, 11.61], [0.0, 0.0, 13.88], [1.61, 1.61, 13.88], [1.61, 1.61, 16.16], [-0.0, 3.21, 16.16], [0.0, 0.0, 18.42], [-1.6, 4.82, 18.47], [1.61, 1.61, 20.68], [-3.21, 3.22, 20.81], [3.21, 3.21, 23.11], [1.6, 1.6, 22.87], [1.61, 4.82, 7.04], [0.0, 3.21, 7.01], [0.01, 3.22, 9.32], [-1.6, 1.61, 9.32], [-1.61, 1.61, 11.61], [-0.0, 6.43, 11.61], [0.0, 3.21, 13.88], [1.61, 4.82, 13.88], [1.61, 4.82, 16.16], [3.21, 3.21, 16.16], [0.0, 3.22, 18.42], [-1.61, 1.61, 18.47], [-1.6, 1.61, 20.69], [0.0, 3.22, 20.81], [-0.01, 3.21, 23.11], [1.6, 4.82, 23.64], [-1.63, 4.79, 36.06], [1.58, 4.79, 36.19], [1.58, 4.79, 32.87], [-1.64, 4.79, 32.84], [1.58, 1.58, 29.54], [1.58, 4.8, 29.53], [1.59, 4.8, 26.18], [1.59, 1.59, 26.2]], "relaxed_positions_A": [[-1.61, 4.82, 7.04], [-3.21, 3.21, 7.01], [-3.21, 3.22, 9.32], [-1.6, 4.83, 9.32], [1.61, 1.61, 11.61], [0.0, 3.21, 11.61], [0.0, 0.0, 13.88], [1.61, 1.61, 13.88], [1.61, 1.61, 16.16], [0.0, 3.21, 16.16], [0.0, 0.0, 18.45], [-1.61, 4.82, 18.43], [1.61, 1.61, 20.69], [-3.22, 3.21, 20.76], [3.21, 3.21, 23.17], [1.6, 1.6, 22.83], [1.61, 4.82, 7.04], [0.0, 3.21, 7.01], [0.01, 3.22, 9.32], [-1.6, 1.61, 9.32], [-1.61, 1.61, 11.61], [0.0, 6.43, 11.61], [0.0, 3.21, 13.88], [1.61, 4.82, 13.88], [1.61, 4.82, 16.16], [3.21, 3.21, 16.16], [-0.0, 3.21, 18.45], [-1.61, 1.61, 18.46], [-1.61, 1.61, 20.76], [-0.0, 3.22, 20.76], [-0.01, 3.21, 23.17], [1.6, 4.82, 23.59], [-1.62, 4.81, 36.07], [1.59, 4.81, 36.2], [1.59, 4.8, 32.88], [-1.63, 4.8, 32.85], [1.59, 1.59, 29.52], [1.59, 4.81, 29.54], [1.59, 4.81, 26.22], [1.59, 1.6, 26.12]], "largest_force_eV_per_A": 0.049}, "notes_on_the_results": {"warnings": ["LaBi has few states at its Fermi level, which its faces, strain or doping can therefore move, and it's calculated without spin–orbit coupling."]}, "run_times": ["structure search with the learned potential PET-MAD and D3 (40 atoms): 85 s on 16 vCPUs (AMD EPYC).", "r²SCAN+rVV10 potentials and edges of a bulk crystal in our DFT code (2 atoms): 4 s on 16 vCPUs (AMD EPYC).", "HSE06 band edges of a bulk crystal in our DFT code (2 atoms): 6 s on 16 vCPUs (AMD EPYC).", "r²SCAN+rVV10 relaxation of a slab in our DFT code (40 atoms): 248 s on 16 vCPUs (Intel Xeon).", "r²SCAN+rVV10 single point of a slab in our DFT code, 3 runs (8 to 40 atoms): 34 to 263 s each on 16 vCPUs (Intel Xeon).", "r²SCAN+rVV10 relaxation of a slab in our DFT code, 2 runs (8 to 32 atoms): 21 to 36 s each on 16 vCPUs (AMD EPYC, Intel Xeon)."]}